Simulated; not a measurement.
{"formula": "K3GdTe2O9", "space_group": "P6_3/mmc", "property": "Bader charges", "method": {"name": "r²SCAN, with Bader's analysis of the density", "program": "our DFT code", "known_error": "In our tests on over 100 crystals, our DFT code's and VASP's mean charges of an element differed by 0.01 e in the median, and by about 0.3 e at most, in perchlorates, where our DFT code's match a calculation with all the electrons."}, "notes": ["Sites are numbered by element in the order of the structure's list, and are given only where an element's atoms differ by 0.05 e or more.", "A Bader charge is not an oxidation state: in a salt it's usually smaller, and in an alloy it also counts how the atoms share the space.", "Our own script averages the atoms' charges, and gives any maximum of the density on a bond between two like atoms of a non-metal or metalloid to those atoms.", "The values leave out spin–orbit coupling.", "The remaining notes are on the crystal's structure and ground state.", "The gap in r²SCAN is typically 20 to 30% too narrow, by our tests.", "r²SCAN can choose the wrong magnetic order, or give one to a crystal that really has none."], "caution": "The crystal's structure or ground state is in some doubt; see the notes after the results.", "structure": {"cell": {"a": 5.991, "c": 14.661}, "sites": [["K", "2b", 0, 0, 0.25], ["K", "4f", "1/3", "2/3", 0.1076], ["Gd", "2a", 0, 0, 0], ["Te", "4f", "1/3", "2/3", 0.6535], ["O", "6h", 0.5271, 0.0542, 0.25], ["O", "12k", 0.1775, 0.355, 0.5899]], "relaxed_in": "r²SCAN", "starting_structure": "a guess, made by putting other elements into another crystal's structure, and relaxing or resizing it with learned potentials"}, "values": {"mean_charges_e": {"K": 0.87, "Gd": 2.24, "Te": 3.38, "O": -1.29}, "charges_of_unlike_sites_e": {"O1": -1.24, "O2": -1.31}, "mean_basin_volumes_Å3": {"K": 18.7, "Gd": 14.4, "Te": 8.7, "O": 15.5}}, "ground_state": {"method": "r²SCAN", "program": "our DFT code", "energy_above_hull_meV_per_atom": 0, "magnetic_order": "ferromagnetic", "kind_of_order_is_decided_in_this_method": false}, "notes_on_the_results": {"notes": ["The remaining notes are on the crystal's structure and ground state.", "The magnetic order is undecided, since the lowest states are too close to rank with confidence.", "The gap depends on the order: in r²SCAN and on the same k-points, another state, with opposed spins and no net moment, has a gap that is 0.05 eV wider."]}, "run_times": {"this_property": ["Our DFT code, r²SCAN single point with Bader charges (30 atoms, 147 k-points, spin-polarised): 49 s on 16 vCPUs (Intel Xeon)."]}}